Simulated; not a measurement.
{"material": "F-43m CdS(110) on P-3m1 HfSe₂(0001)", "family": "junctions of semiconductors and insulators", "design": {"substrate": "HfSe2", "film": "CdS F-43m", "fit": 1}, "method": "One abrupt interface between two stoichiometric slabs in vacuum, at 0 K, with the film strained to the substrate. Indices are on the axes of each space group's standard setting. Each crystal was relaxed beforehand in r²SCAN+rVV10 in VASP. The learned potential PET-MAD ranked its faces and endings, and with D3 chose the arrangement, and but for magnetic metals and some other magnets set the film's thinning and inner displacements and each slab's far face, which DFT holds as they are. r²SCAN+rVV10 in our DFT code (PAW, 480 eV, dipole correction) relaxed up to 6 Å on each side of the interface, and the same atoms of each slab alone, for up to three pairs of endings. The values are those of the pair with the highest work of separation less the cost of its two cuts, which is the potential's less what the bare slabs gain in DFT. Band edges are those of the unstrained bulk crystals in HSE06, plus any spin–orbit shift from r²SCAN in VASP, lined up by the atoms' potentials in each slab's middle, and followed to the interface along any field there.", "check_against_measurements": {"summary": "The valence offsets were compared with published measurements on 103 pairs, whatever face was measured, and the conduction offsets on 40, many of them derived from measured gaps. They were 0.91 and 0.93 eV off (root mean square). Half of the valence offsets were within 0.38 eV, but 19 missed by over 1 eV, and the worst by 3.9 eV. Sorted afterwards, those with a face that is said to be made neutral by a partly filled plane, or with a warning of a field, did no better than predicting no change, and those with a gap of over 6 eV were about 1.2 eV off. The work and the dipole are unchecked. About a fifth of the library was added after this comparison: most of its magnets, ordered alloys and semimetals, every crystal of over 24 atoms, and those with Pr, Nd or a noble gas.", "properties": {"valence offset": {"bar": "missed, with a mean error in a change of 0.92 eV, against a bar of 0.35 and 1.76 for predicting no change", "least_change_taken_as_resolved": "0.95 eV"}, "conduction offset": {"bar": "missed, with a mean error in a change of 0.70 eV, against a bar of 0.35 and 1.42 for predicting no change", "least_change_taken_as_resolved": "0.95 eV"}}}, "known_limit": "Our DFT code often warns that a k-mesh, which is shifted off Γ, lacks the crystal's symmetry. For 107 bulk crystals with that warning, the HSE06 gaps were within 0.1 eV of VASP's. Its effect on the slabs is untested.", "warnings": ["Nothing tests how far the two crystals would react in time, or whether this interface could be grown. Other faces, endings or oxygen contents can give very different values."], "substrate": {"formula": "HfSe2", "space_group": "P-3m1", "lattice_lengths_A": [3.755, 3.755, 6.19], "face": "(0001)", "cells_in_the_ending": 1, "outer_planes_before_relaxing": "Se, Hf at 1.6 Å", "on_the_relaxed_bare_face": "each element's outermost atom lies at a depth of 0.0 Å for Se and 1.6 Å for Hf", "hse06_gap_eV": 1.0, "r2scan_rvv10_gap_without_spin_orbit_coupling_eV": 0.78, "spin_orbit_coupling_included": true, "bare_ionisation_energy_eV": 5.87, "bare_electron_affinity_eV": 4.87}, "film": {"formula": "CdS", "space_group": "F-43m", "lattice_lengths_A": [5.862, 5.862, 5.862], "face": "(110)", "cells_in_the_ending": 1, "outer_planes_before_relaxing": "CdS, CdS at 2.1 Å", "on_the_relaxed_bare_face": "each element's outermost atom lies at a depth of 0.0 Å for S and 0.7 Å for Cd", "note": "The lattice lengths are the unstrained crystal's, and the bare levels the strained film's.", "hse06_gap_eV": 2.11, "r2scan_rvv10_gap_without_spin_orbit_coupling_eV": 1.5, "spin_orbit_coupling_included": true, "bare_ionisation_energy_eV": 6.73, "bare_electron_affinity_eV": 4.62}, "fit": "5 cells of CdS(110) on 10 of HfSe₂(0001), with [1-1-1] along [5-4-10], in 122.1 Å² and 230 atoms; the film is strained by +5.0% and −4.3% in the plane and −1.2% along its normal", "values": {"valence_offset_eV": -0.74, "conduction_offset_eV": 0.38, "work_of_separation_J_per_m2": 0.22, "shortest_distance_across_A": 3.25, "interface_dipole_eV": 0.12, "alignment": "straddling (type I), with the lower conduction edge in HfSe₂ and the higher valence edge in HfSe₂"}, "standard_errors": {}, "definitions": {"valence_offset_eV": "The film's valence edge less the substrate's.", "conduction_offset_eV": "The film's conduction edge less the substrate's.", "work_of_separation_J_per_m2": "The energy to part the interface into two relaxed slabs, with the film still strained.", "shortest_distance_across_A": "The shortest distance between an atom of the substrate and one of the film.", "interface_dipole_eV": "How far joining raises the film's levels against the substrate's, from where a common vacuum level puts them."}, "search": ["the learned potential PET-MAD, with D3's dispersion, relaxed 32 placings, and has a work of separation of 0.22 J/m² for this one", "HfSe₂ ends, before relaxing and in one cell of its face, in Se, Hf at 1.6 Å", "CdS ends, before relaxing and in one cell of its face, in CdS, CdS at 2.1 Å"], "other_endings": [], "bonding": "shortest distance across 3.25 Å (S–Se, the film's atom first); contacts within 1.17 times their covalent radii and 0.7 Å of both atoms' shortest: none", "structure": {"cell_A": [[-1.877, 9.755, 0.0], [-11.264, -6.503, 0.0], [0.0, 0.0, 60.48]], "symbols": "Se Hf Se Se Hf Se Se Hf Se Se Hf Se Se Hf Se Se Hf Se Se Hf Se Se Hf Se Se Hf Se Se Hf Se Se Hf Se Se Hf Se Se Hf Se Se Hf Se Se Hf Se Se Hf Se Se Hf Se Se Hf Se Se Hf Se Se Hf Se Se Hf Se Se Hf Se Se Hf Se Se Hf Se Se Hf Se Se Hf Se Se Hf Se Se Hf Se Se Hf Se Se Hf Se Se Hf Se Se Hf Se Se Hf Se Se Hf Se Se Hf Se Se Hf Se Se Hf Se Se Hf Se Se Hf Se Se Hf Se Cd S Cd S Cd S Cd S Cd S Cd S Cd S Cd S Cd S Cd S Cd S Cd S Cd S Cd S Cd S Cd S Cd S Cd S Cd S Cd S Cd S Cd S Cd S Cd S Cd S Cd S Cd S Cd S Cd S Cd S Cd S Cd S Cd S Cd S Cd S Cd S Cd S Cd S Cd S Cd S Cd S Cd S Cd S Cd S Cd S Cd S Cd S Cd S Cd S Cd S Cd S Cd S Cd S Cd S Cd S", "substrate_atoms": 120, "positions_from_the_learned_potential_A": [[-7.51, -2.17, 7.51], [-9.39, -3.26, 9.07], [-9.39, -1.08, 10.62], [-7.51, -2.17, 13.72], [-9.39, -3.25, 15.28], [-9.39, -1.08, 16.83], [-7.51, -2.17, 19.91], [-9.39, -3.25, 21.47], [-9.39, -1.08, 23.02], [-7.52, -2.16, 26.15], [-9.39, -3.25, 27.71], [-9.4, -1.07, 29.28], [-9.39, 1.08, 7.51], [-11.27, -0.01, 9.07], [-11.27, 2.17, 10.62], [-9.39, 1.08, 13.72], [-11.26, -0.0, 15.28], [-11.26, 2.17, 16.83], [-9.39, 1.08, 19.91], [-11.26, -0.0, 21.47], [-11.26, 2.17, 23.02], [-9.38, 1.09, 26.15], [-11.28, 0.02, 27.69], [-11.28, 2.18, 29.26], [-3.76, -2.17, 7.51], [-7.51, 6.5, 9.07], [-5.63, -1.08, 10.62], [-3.75, -2.17, 13.72], [-7.51, 6.5, 15.28], [-5.63, -1.08, 16.83], [-3.75, -2.17, 19.91], [-7.51, 6.5, 21.47], [-5.63, -1.08, 23.02], [-3.77, -2.16, 26.1], [-5.63, -3.25, 27.68], [-5.61, -1.07, 29.23], [-5.63, 1.08, 7.51], [-7.51, -0.01, 9.07], [-7.51, 2.17, 10.62], [-5.63, 1.08, 13.72], [-7.51, -0.0, 15.28], [-7.51, 2.17, 16.83], [-5.63, 1.08, 19.91], [-7.51, -0.0, 21.47], [-7.51, 2.17, 23.02], [-5.65, 1.09, 26.12], [-7.5, -0.0, 27.7], [-7.49, 2.17, 29.23], [-7.51, 4.33, 7.51], [-9.39, 3.25, 9.07], [-7.51, -4.33, 10.62], [-7.51, 4.34, 13.72], [-9.39, 3.25, 15.28], [-9.39, 5.42, 16.83], [-7.51, 4.34, 19.91], [-9.39, 3.25, 21.47], [-9.39, 5.42, 23.02], [-7.52, 4.34, 26.13], [-9.38, 3.24, 27.7], [-7.5, -4.32, 29.25], [-1.88, 1.08, 7.51], [-3.76, -0.01, 9.07], [-3.76, 2.17, 10.62], [-1.88, 1.08, 13.72], [-3.75, -0.0, 15.28], [-3.75, 2.17, 16.83], [-1.88, 1.08, 19.91], [-3.75, -0.0, 21.47], [-3.75, 2.17, 23.02], [-1.87, 1.1, 26.09], [-3.76, 0.01, 27.64], [-3.74, 2.18, 29.22], [-3.76, 4.33, 7.51], [-5.64, 3.25, 9.07], [-5.63, 5.42, 10.62], [-3.75, 4.34, 13.72], [-5.63, 3.25, 15.28], [-5.63, 5.42, 16.83], [-3.75, 4.34, 19.91], [-5.63, 3.25, 21.47], [-5.63, 5.42, 23.02], [-3.77, 4.33, 26.09], [-5.63, 3.25, 27.67], [-5.61, 5.43, 29.24], [-9.39, -5.42, 7.51], [-1.88, 9.75, 9.07], [-11.27, -4.33, 10.62], [-9.39, -5.42, 13.72], [0.0, 0.0, 15.28], [-11.26, -4.34, 16.83], [-9.39, -5.42, 19.91], [0.0, 0.0, 21.47], [-11.26, -4.34, 23.02], [-9.36, -5.4, 26.14], [-11.26, -6.48, 27.66], [-11.29, -4.32, 29.23], [-11.27, -2.17, 7.51], [-1.88, 3.25, 9.07], [-1.88, 5.42, 10.62], [-11.26, -2.17, 13.72], [-1.88, 3.25, 15.28], [-1.88, 5.42, 16.83], [-11.26, -2.17, 19.91], [-1.88, 3.25, 21.47], [-1.88, 5.42, 23.02], [-11.23, -2.15, 26.13], [-1.88, 3.27, 27.64], [-1.91, 5.43, 29.17], [-1.88, 7.59, 7.51], [-3.76, 6.5, 9.07], [-1.88, -1.08, 10.62], [-1.88, 7.59, 13.72], [-3.75, 6.5, 15.28], [-3.75, 8.67, 16.83], [-1.88, 7.59, 19.91], [-3.75, 6.5, 21.47], [-3.75, 8.67, 23.02], [-1.86, 7.61, 26.11], [-3.76, 6.51, 27.63], [-1.88, -1.07, 29.16], [-5.99, 3.09, 52.28], [-5.3, 0.84, 52.97], [-6.26, -0.2, 50.91], [-8.79, -0.08, 50.72], [-5.71, 3.37, 48.68], [-5.24, 0.88, 48.78], [-6.23, -0.18, 46.7], [-8.76, -0.07, 46.7], [-5.67, 3.39, 44.65], [-5.2, 0.9, 44.65], [-6.23, -0.18, 42.6], [-8.76, -0.07, 42.6], [-5.67, 3.39, 40.56], [-5.2, 0.9, 40.56], [-6.23, -0.18, 38.51], [-8.76, -0.07, 38.51], [-5.7, 3.36, 36.51], [-5.23, 0.88, 36.44], [-6.25, -0.18, 34.31], [-8.78, -0.08, 34.42], [-5.93, 3.15, 32.85], [-5.31, 0.86, 32.25], [-10.12, -1.46, 52.28], [-9.43, -3.71, 52.97], [-10.39, -4.75, 50.91], [-1.65, 1.87, 50.72], [-9.84, -1.19, 48.68], [-9.37, -3.67, 48.78], [-10.36, -4.74, 46.7], [-1.63, 1.88, 46.7], [-9.8, -1.16, 44.65], [-9.33, -3.65, 44.65], [-10.36, -4.74, 42.6], [-1.63, 1.88, 42.6], [-9.8, -1.16, 40.56], [-9.33, -3.65, 40.56], [-10.36, -4.74, 38.51], [-1.63, 1.88, 38.51], [-9.81, -1.17, 36.48], [-9.36, -3.66, 36.45], [-10.38, -4.73, 34.34], [-1.66, 1.86, 34.45], [-10.0, -1.41, 32.71], [-9.43, -3.75, 32.27], [-2.98, 0.49, 52.28], [-4.17, 8.0, 52.97], [-5.13, 6.95, 50.91], [-5.78, -2.68, 50.72], [-2.71, 0.76, 48.68], [-4.11, 8.03, 48.78], [-5.1, 6.97, 46.7], [-5.76, -2.67, 46.7], [-2.66, 0.79, 44.65], [-4.07, 8.06, 44.65], [-5.1, 6.97, 42.6], [-5.76, -2.67, 42.6], [-2.66, 0.79, 40.56], [-4.07, 8.06, 40.56], [-5.1, 6.97, 38.51], [-5.76, -2.67, 38.51], [-2.7, 0.78, 36.5], [-4.09, 8.05, 36.46], [-5.12, 6.94, 34.38], [-5.78, -2.67, 34.47], [-2.97, 0.5, 32.83], [-4.17, 7.96, 32.33], [-7.11, -4.06, 52.28], [-8.3, 3.44, 52.97], [-9.26, 2.4, 50.91], [-11.79, 2.52, 50.72], [-6.84, -3.79, 48.68], [-8.24, 3.48, 48.78], [-9.23, 2.42, 46.7], [-11.77, 2.53, 46.7], [-6.79, -3.76, 44.65], [-8.2, 3.51, 44.65], [-9.23, 2.42, 42.6], [-11.77, 2.53, 42.6], [-6.79, -3.76, 40.56], [-8.2, 3.51, 40.56], [-9.23, 2.42, 38.51], [-11.77, 2.53, 38.51], [-6.82, -3.78, 36.51], [-8.23, 3.49, 36.45], [-9.24, 2.41, 34.33], [-11.78, 2.54, 34.47], [-7.08, -4.02, 32.85], [-8.29, 3.46, 32.29], [-1.86, 7.64, 52.28], [-1.17, 5.39, 52.97], [-2.13, 4.35, 50.91], [-4.66, 4.47, 50.72], [-1.58, 7.92, 48.68], [-1.11, 5.43, 48.78], [-2.1, 4.37, 46.7], [-4.63, 4.48, 46.7], [-1.54, 7.94, 44.65], [-1.07, 5.46, 44.65], [-2.1, 4.37, 42.6], [-4.63, 4.48, 42.6], [-1.54, 7.94, 40.56], [-1.07, 5.46, 40.56], [-2.1, 4.37, 38.51], [-4.63, 4.48, 38.51], [-1.56, 7.93, 36.51], [-1.08, 5.44, 36.46], [-2.08, 4.35, 34.35], [-4.63, 4.47, 34.49], [-1.79, 7.69, 32.84], [-1.13, 5.4, 32.32]], "relaxed_positions_A": [[-7.51, -2.17, 7.51], [-9.39, -3.26, 9.07], [-9.39, -1.08, 10.62], [-7.51, -2.17, 13.72], [-9.39, -3.25, 15.28], [-9.39, -1.08, 16.83], [-7.51, -2.17, 19.91], [-9.39, -3.25, 21.47], [-9.39, -1.08, 23.02], [-7.52, -2.16, 26.14], [-9.39, -3.25, 27.7], [-9.39, -1.07, 29.28], [-9.39, 1.08, 7.51], [-11.27, -0.01, 9.07], [-11.27, 2.17, 10.62], [-9.39, 1.08, 13.72], [-11.26, 0.0, 15.28], [-11.26, 2.17, 16.83], [-9.39, 1.08, 19.91], [-11.26, 0.0, 21.47], [-11.26, 2.17, 23.02], [-9.38, 1.09, 26.14], [-11.28, 0.01, 27.68], [-11.28, 2.18, 29.26], [-3.76, -2.17, 7.51], [-7.51, 6.5, 9.07], [-5.63, -1.08, 10.62], [-3.75, -2.17, 13.72], [-7.51, 6.5, 15.28], [-5.63, -1.08, 16.83], [-3.75, -2.17, 19.91], [-7.51, 6.5, 21.47], [-5.63, -1.08, 23.02], [-3.77, -2.17, 26.09], [-5.63, -3.25, 27.68], [-5.61, -1.08, 29.23], [-5.63, 1.08, 7.51], [-7.51, -0.01, 9.07], [-7.51, 2.17, 10.62], [-5.63, 1.08, 13.72], [-7.51, 0.0, 15.28], [-7.51, 2.17, 16.83], [-5.63, 1.08, 19.91], [-7.51, 0.0, 21.47], [-7.51, 2.17, 23.02], [-5.64, 1.09, 26.11], [-7.5, 0.0, 27.7], [-7.49, 2.16, 29.23], [-7.51, 4.33, 7.51], [-9.39, 3.25, 9.07], [-7.51, -4.33, 10.62], [-7.51, 4.34, 13.72], [-9.39, 3.25, 15.28], [-9.39, 5.42, 16.83], [-7.51, 4.34, 19.91], [-9.39, 3.25, 21.47], [-9.39, 5.42, 23.02], [-7.52, 4.34, 26.13], [-9.38, 3.25, 27.71], [-7.5, -4.33, 29.25], [-1.88, 1.08, 7.51], [-3.76, -0.01, 9.07], [-3.76, 2.17, 10.62], [-1.88, 1.08, 13.72], [-3.75, 0.0, 15.28], [-3.75, 2.17, 16.83], [-1.88, 1.08, 19.91], [-3.75, 0.0, 21.47], [-3.75, 2.17, 23.02], [-1.88, 1.1, 26.08], [-3.75, 0.0, 27.64], [-3.74, 2.17, 29.21], [-3.76, 4.33, 7.51], [-5.64, 3.25, 9.07], [-5.63, 5.42, 10.62], [-3.75, 4.34, 13.72], [-5.63, 3.25, 15.28], [-5.63, 5.42, 16.83], [-3.75, 4.34, 19.91], [-5.63, 3.25, 21.47], [-5.63, 5.42, 23.02], [-3.78, 4.33, 26.08], [-5.63, 3.25, 27.67], [-5.61, 5.43, 29.23], [-9.39, -5.42, 7.51], [-1.88, 9.75, 9.07], [-11.27, -4.33, 10.62], [-9.39, -5.42, 13.72], [0.0, 0.0, 15.28], [-11.26, -4.34, 16.83], [-9.39, -5.42, 19.91], [0.0, 0.0, 21.47], [-11.26, -4.34, 23.02], [-9.36, -5.41, 26.14], [-11.27, -6.48, 27.65], [-11.29, -4.33, 29.22], [-11.27, -2.17, 7.51], [-1.88, 3.25, 9.07], [-1.88, 5.42, 10.62], [-11.26, -2.17, 13.72], [-1.88, 3.25, 15.28], [-1.88, 5.42, 16.83], [-11.26, -2.17, 19.91], [-1.88, 3.25, 21.47], [-1.88, 5.42, 23.02], [-11.23, -2.15, 26.12], [-1.88, 3.27, 27.63], [-1.91, 5.42, 29.17], [-1.88, 7.59, 7.51], [-3.76, 6.5, 9.07], [-1.88, -1.08, 10.62], [-1.88, 7.59, 13.72], [-3.75, 6.5, 15.28], [-3.75, 8.67, 16.83], [-1.88, 7.59, 19.91], [-3.75, 6.5, 21.47], [-3.75, 8.67, 23.02], [-1.86, 7.61, 26.09], [-3.75, 6.51, 27.62], [-1.88, -1.08, 29.16], [-5.99, 3.09, 52.29], [-5.3, 0.84, 52.98], [-6.26, -0.2, 50.92], [-8.79, -0.08, 50.73], [-5.71, 3.37, 48.69], [-5.24, 0.88, 48.79], [-6.23, -0.18, 46.71], [-8.76, -0.07, 46.71], [-5.67, 3.39, 44.67], [-5.2, 0.91, 44.67], [-6.23, -0.18, 42.62], [-8.76, -0.07, 42.62], [-5.67, 3.39, 40.57], [-5.2, 0.91, 40.57], [-6.23, -0.18, 38.52], [-8.76, -0.07, 38.52], [-5.69, 3.37, 36.53], [-5.23, 0.88, 36.45], [-6.24, -0.17, 34.33], [-8.78, -0.08, 34.44], [-5.93, 3.15, 32.86], [-5.31, 0.86, 32.24], [-10.12, -1.46, 52.29], [-9.43, -3.71, 52.98], [-10.39, -4.75, 50.92], [-1.66, 1.87, 50.73], [-9.84, -1.19, 48.69], [-9.37, -3.67, 48.79], [-10.36, -4.74, 46.71], [-1.63, 1.88, 46.71], [-9.8, -1.16, 44.67], [-9.33, -3.65, 44.67], [-10.36, -4.74, 42.62], [-1.63, 1.88, 42.62], [-9.8, -1.16, 40.57], [-9.33, -3.65, 40.57], [-10.36, -4.74, 38.52], [-1.63, 1.88, 38.52], [-9.81, -1.17, 36.5], [-9.36, -3.66, 36.45], [-10.38, -4.73, 34.35], [-1.65, 1.86, 34.45], [-10.01, -1.42, 32.75], [-9.42, -3.74, 32.26], [-2.98, 0.49, 52.29], [-4.18, 8.0, 52.98], [-5.13, 6.96, 50.92], [-5.79, -2.68, 50.73], [-2.71, 0.77, 48.69], [-4.11, 8.03, 48.79], [-5.1, 6.97, 46.71], [-5.76, -2.67, 46.71], [-2.66, 0.79, 44.67], [-4.07, 8.06, 44.67], [-5.1, 6.97, 42.62], [-5.76, -2.67, 42.62], [-2.66, 0.79, 40.57], [-4.07, 8.06, 40.57], [-5.1, 6.97, 38.52], [-5.76, -2.67, 38.52], [-2.69, 0.78, 36.52], [-4.09, 8.05, 36.48], [-5.12, 6.94, 34.41], [-5.78, -2.66, 34.48], [-2.97, 0.51, 32.84], [-4.19, 7.95, 32.33], [-7.11, -4.06, 52.29], [-8.31, 3.44, 52.98], [-9.26, 2.4, 50.92], [-11.79, 2.52, 50.73], [-6.84, -3.79, 48.69], [-8.24, 3.48, 48.79], [-9.23, 2.42, 46.71], [-11.77, 2.53, 46.71], [-6.79, -3.76, 44.67], [-8.2, 3.51, 44.67], [-9.23, 2.42, 42.62], [-11.77, 2.53, 42.62], [-6.79, -3.76, 40.57], [-8.2, 3.51, 40.57], [-9.23, 2.42, 38.52], [-11.77, 2.53, 38.52], [-6.82, -3.78, 36.52], [-8.23, 3.49, 36.46], [-9.24, 2.41, 34.35], [-11.78, 2.54, 34.47], [-7.07, -4.01, 32.86], [-8.29, 3.45, 32.29], [-1.86, 7.64, 52.29], [-1.17, 5.4, 52.98], [-2.13, 4.35, 50.92], [-4.66, 4.48, 50.73], [-1.58, 7.92, 48.69], [-1.11, 5.43, 48.79], [-2.1, 4.37, 46.71], [-4.63, 4.48, 46.71], [-1.54, 7.95, 44.67], [-1.07, 5.46, 44.67], [-2.1, 4.37, 42.62], [-4.63, 4.48, 42.62], [-1.54, 7.95, 40.57], [-1.07, 5.46, 40.57], [-2.1, 4.37, 38.52], [-4.63, 4.48, 38.52], [-1.55, 7.93, 36.52], [-1.08, 5.44, 36.47], [-2.09, 4.35, 34.38], [-4.63, 4.47, 34.49], [-1.81, 7.69, 32.86], [-1.13, 5.39, 32.32]], "largest_force_eV_per_A": 0.022}, "run_times": ["structure search with the learned potential PET-MAD and D3 (230 atoms): 293 s on 16 vCPUs (AMD EPYC).", "r²SCAN+rVV10 potentials and edges of a bulk crystal in our DFT code, 2 runs (2 to 3 atoms): 3 to 13 s each on 16 vCPUs (AMD EPYC, Intel Xeon).", "HSE06 band edges of a bulk crystal in our DFT code, 2 runs (2 to 3 atoms): 6 to 7 s each on 16 vCPUs (AMD EPYC, Intel Xeon).", "r²SCAN+rVV10 relaxation of a slab in our DFT code, 3 runs (110 to 230 atoms): 94 to 1,006 s each on 16 vCPUs (AMD EPYC).", "r²SCAN+rVV10 single point of a slab in our DFT code, 3 runs (110 to 230 atoms): 80 to 573 s each on 16 vCPUs (AMD EPYC)."]}